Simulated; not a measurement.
{"property": "segregation of a dopant, solute or vacancy to a planar fault", "host": "Al3Sc", "host_structure": "L1₂", "fault": "superlattice intrinsic stacking fault on (1 1 1), with a shift of 1/3[-1 -1 2]", "guest": "Ti on a site of Al", "series": ["Guests on sites of Al at the superlattice intrinsic stacking fault on (1 1 1), with a shift of 1/3[-1 -1 2] in L1₂ Al3Sc"], "definition": "A segregation energy is that of the cell with the guest at a site, less that with it at the reference, 10.6 Å from the fault's middle. A negative one means that the fault binds the guest.", "method": "r²SCAN, with plane waves and PAW, in a fixed periodic cell of 120 sites, in which the faults lie 24 Å apart and the guest 10.0 Å from its images. The learned potential PET-MAD, which knows no charge, relaxed 15 starts, with the guest or its neighbours pushed off each site. r²SCAN relaxed every atom, from each ideal site, keeping each start's symmetry. The plane waves faded out smoothly about a cutoff of 360 eV, with Gaussian smearing of 0.2 eV, and energies are taken to zero width. It was relaxed on 3×3×1 k-points, and its energy is on 7×7×2. The DFT code's search for lower electronic states ran on each final structure, on the coarser mesh, and included magnetic ones. PBEsol and RPBE repeated the main sites as single points on r²SCAN's structures, at 330 and 330 eV. The structures were scaled by 0.996 for PBEsol and 1.013 for RPBE, which brings the pure host to that functional's own volume. There is no spin–orbit coupling, and no vibration or temperature. Neighbours are listed out to 3.53 Å, or to 1.22 times the nearest one's distance if that is more.", "known_errors": "These segregation energies haven't been checked against measurements. Wider or longer cells, or denser k-meshes, moved the energies of ten substitutional solutes in nonmagnetic elemental metals by 0.005 eV (5%) on average, and at most by 0.02. Larger cells weren't tried in compounds. A search with three times the starts and no symmetry changed one of 13 cases drawn at random, none of them an interstitial, by over 0.01 eV. That was Ni in TiN, by 0.06, which can leave its site in several directions. A metal's expansion is an estimate, corrected by the finer mesh's stress and a guessed stiffness, and can differ by 0.05 Å from its relaxed structure's.", "segregation_energy_on_the_site_nearest_the_fault's_middle_eV": {"r2SCAN": -0.173, "PBEsol": -0.187, "RPBE": -0.154}, "agreement": "The methods agree on the sign. They span 0.033, or 19% of their mean size.", "sites": [{"height_ang": 1.16, "segregation_energy_eV": {"r2SCAN": -0.173, "PBEsol": -0.187, "RPBE": -0.154}, "r2SCAN": {"without_the_guest": {"neighbours_ang": "2 Al at 2.744, 2 Al at 2.832, 2 Al at 2.854, 2 Sc at 2.891, 1 Sc at 2.910, 1 Sc at 2.919, 2 Al at 3.036", "bader_charge_e": -0.47}, "neighbours_ang": "2 Al at 2.817, 2 Al at 2.845, 2 Al at 2.855, 1 Sc at 2.865, 1 Al at 2.876, 1 Al at 2.881, 1 Sc at 2.909, 1 Sc at 2.941, 1 Sc at 2.946", "move_off_the_site_ang": 0.18, "bader_charge_e": 0.65, "moment_muB": 1.24, "segregation_on_the_coarser_mesh_eV": -0.194}}, {"height_ang": 3.5, "segregation_energy_eV": {"r2SCAN": -0.148, "PBEsol": -0.175, "RPBE": -0.141}, "r2SCAN": {"without_the_guest": {"neighbours_ang": "2 Al at 2.854, 2 Al at 2.877, 1 Sc at 2.881, 2 Al at 2.886, 3 Sc at 2.890, 2 Al at 2.903", "bader_charge_e": -0.37}, "neighbours_ang": "2 Al at 2.809, 2 Al at 2.851, 2 Al at 2.857, 2 Al at 2.883, 1 Sc at 2.911, 2 Sc at 2.936, 1 Sc at 2.943", "move_off_the_site_ang": 0.05, "bader_charge_e": 0.7, "moment_muB": 1.18, "segregation_on_the_coarser_mesh_eV": -0.184}}, {"height_ang": 5.86, "segregation_energy_eV": {"r2SCAN": 0.006}, "r2SCAN": {"without_the_guest": {"neighbours_ang": "6 Al at 2.888, 4 Sc at 2.892, 2 Al at 2.891", "bader_charge_e": -0.43}, "neighbours_ang": "7 Al at 2.856, 1 Al at 2.860, 1 Sc at 2.927, 2 Sc at 2.933, 1 Sc at 2.940", "move_off_the_site_ang": 0.01, "bader_charge_e": 0.69, "moment_muB": 1.26, "segregation_on_the_coarser_mesh_eV": -0.018}}, {"height_ang": 8.22, "segregation_energy_eV": {"r2SCAN": -0.012}, "r2SCAN": {"without_the_guest": {"neighbours_ang": "8 Al at 2.890, 3 Sc at 2.891, 1 Sc at 2.902", "bader_charge_e": -0.42}, "neighbours_ang": "5 Al at 2.856, 3 Al at 2.863, 2 Sc at 2.933, 1 Sc at 2.936, 1 Sc at 2.945", "move_off_the_site_ang": 0.0, "bader_charge_e": 0.7, "moment_muB": 1.27, "segregation_on_the_coarser_mesh_eV": -0.027}}, {"height_ang": 10.58, "role": "the reference", "stands_at_eV": 0.0, "r2SCAN": {"without_the_guest": {"neighbours_ang": "8 Al at 2.891, 4 Sc at 2.890", "bader_charge_e": -0.42}, "neighbours_ang": "5 Al at 2.856, 3 Al at 2.863, 4 Sc at 2.933", "move_off_the_site_ang": 0.0, "bader_charge_e": 0.7, "moment_muB": 1.27}}], "change_in_the_fault's_energy_for_each_percent_of_those_sites_mJ_per_m2": {"about": "It's an estimate for dilute guests spread at random, with no segregation. One part sums the energies on the 6 atomic planes of Al nearest the fault, and is uncertain by about 1.2, from the reference alone. The other is from the fault's own stress, as each per cent changes the lattice by +0.085%, taken as alike along all axes.", "r2SCAN": -13.6, "its_parts": {"from_the_sites": -10.4, "from_the_lattice": -3.2}}, "relaxation_volume_at_the_reference_from_the_cell's_pressure_r2SCAN_ang3": 5.8, "clean_fault_r2SCAN": {"energy_mJ_per_m2": 224, "expansion_along_the_normal_ang": -0.08, "volume_for_each_site_ang3": 17.03}, "perfect_crystal_r2SCAN": {"space_group": "Pm-3m (221)", "unstrained_cell_to_which_the_indices_refer": {"a_ang": 4.087, "b_ang": 4.087, "c_ang": 4.087, "alpha": 90.0, "beta": 90.0, "gamma": 90.0}, "bulk_modulus_at_fixed_shape_and_sites_GPa": 94}, "structures_r2SCAN": {"about": "The atoms are those nearest the guest, in Å from it, with z along the fault's normal.", "cell_ang": [[8.669, -5.005, 0.0], [0.0, 10.01, 0.0], [-2.89, -1.668, 23.551]], "at_a_height_of_1.16_ang": ["Ti 0.000 0.000 0.000", "Al -1.478 2.396 0.019", "Al -2.816 0.080 0.019", "Al -0.126 1.658 -2.307", "Al -1.502 -0.721 -2.308", "Al 2.852 0.069 0.017", "Al 1.364 -2.510 0.019", "Sc 1.393 -0.806 -2.370", "Al -0.086 1.688 2.327", "Al -1.509 -0.775 2.329", "Sc 1.389 -0.807 2.425", "Sc 1.381 2.596 -0.004", "Sc -1.561 -2.499 -0.004", "Al 2.793 1.715 2.367", "Al -0.093 -3.285 2.367", "Al 2.877 1.668 -2.339", "Al -0.009 -3.329 -2.340", "Al -2.894 1.668 -2.324", "Al -2.969 1.710 2.365", "Al -0.079 0.046 -4.694", "Al 4.248 2.452 0.020", "Al 4.262 -0.714 -2.329", "Al -0.002 -4.909 0.019", "Al 2.748 -3.338 -2.327", "Al 2.823 -3.294 2.360", "Sc 4.287 -2.478 -0.004", "Al 1.353 0.893 4.731", "Al -0.099 -1.623 4.731", "Al -2.968 -3.282 2.374", "Sc -1.534 0.884 4.723"], "at_the_reference": ["Ti 0.000 0.000 0.000", "Al -2.855 0.007 0.014", "Al 1.433 -2.469 -0.011", "Al 2.856 -0.004 -0.010", "Al -1.433 2.472 0.013", "Al 0.019 -1.652 -2.333", "Al -0.021 1.654 2.334", "Al 1.442 0.811 -2.336", "Al -1.443 -0.809 2.337", "Sc -1.462 0.845 -2.395", "Sc -1.466 -2.539 0.000", "Sc 1.467 2.542 -0.001", "Sc 1.461 -0.844 2.402", "Al -2.879 -1.666 -2.362", "Al -0.006 -3.325 2.363", "Al 2.877 1.669 2.363", "Al 0.004 3.327 -2.362", "Al 2.895 -1.671 -2.368", "Al -2.898 1.674 2.370", "Al 2.886 -3.338 2.359", "Al -2.885 3.341 -2.358", "Al 0.000 -5.004 0.002", "Al -4.335 -2.501 0.000", "Sc -4.334 2.504 0.000", "Al -2.896 -3.325 2.374", "Al 2.896 3.326 -2.373", "Al 0.016 1.661 -4.727", "Al -1.431 -0.845 -4.727", "Al -0.018 -1.661 4.730", "Al 1.430 0.849 4.731"]}, "run_times": ["r²SCAN relaxation of the perfect crystal, in the DFT code (4 atoms): 14 s on 8 vCPUs (AMD EPYC).", "a search of a boundary's structures on the learned potential PET-MAD (40 atoms): 38 s on 16 vCPUs (Intel Xeon).", "r²SCAN relaxation of a fault, with single points of it and of the perfect crystal, in the DFT code (40 atoms): 290 s on 16 vCPUs (AMD EPYC).", "a search of a guest's sites and forms on the learned potential PET-MAD (120 atoms): 39 s on 16 vCPUs (AMD EPYC).", "r²SCAN runs of the wide cell without a guest, in the DFT code, 2 runs (120 atoms): 127 to 216 s each on 16 vCPUs (AMD EPYC, Intel Xeon).", "r²SCAN relaxation and single point of a guest at one site, in the DFT code, 5 runs (120 atoms): 1,469 to 2,356 s each on 16 vCPUs (AMD EPYC).", "PBEsol search for the perfect crystal's volume, in the DFT code (4 atoms): 5 s on 8 vCPUs (AMD EPYC).", "PBEsol single points on r²SCAN's structures, in the DFT code, 3 runs (120 atoms): 1,739 to 2,370 s each on 16 vCPUs (Intel Xeon).", "RPBE search for the perfect crystal's volume, in the DFT code (4 atoms): 6 s on 8 vCPUs (AMD EPYC).", "RPBE single points on r²SCAN's structures, in the DFT code, 3 runs (120 atoms): 588 to 874 s each on 16 vCPUs (Intel Xeon, Intel Xeon 6975P-C)."]}